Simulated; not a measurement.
{"formula": "MnFeCo4Ga2", "space_group": "R-3m", "property": "magnetic ground state among collinear orders", "method": {"name": "r²SCAN", "program": "dft", "known_error": "On metals of V to Ni other than oxides and halides in our tests, it told rightly whether a magnet has a net moment or is an antiferromagnet in 82 of 96, made strong magnets' net moments 14% too large on average, and gave moments to 13 of 22 that have no magnetic order. Its competing phases and elements may have used any of our builds. Put on one zero, their energies agreed within 0.13 meV per atom in nine of ten, but about one magnetic run in fifty ended in another state."}, "notes": ["The moments are spins alone, and a site's is that within a sphere whose radius is about 0.4 of its atom's shortest bond.", "A label such as Co1 counts that element's sites, in the structure's order.", "Moments that are too large can reverse the polarisation's sign, as they do in iron.", "In our tests r²SCAN made most magnetic metals' net moments too large, a few by over half. A weak moment can be several times too large, and even a large one may not be real."], "caution": "Some of these results are doubtful; see the notes after them.", "structure": {"cell": {"a": 4.015, "c": 19.667}, "sites": [["Mn", "3a", 0, 0, 0], ["Fe", "3b", 0, 0, 0.5], ["Co", "6c", 0, 0, 0.1264], ["Co", "6c", 0, 0, 0.3764], ["Ga", "6c", 0, 0, 0.2514]], "relaxed_in": "r²SCAN", "starting_structure": "a guess, made by putting other elements into another crystal's structure, and relaxing or resizing it with learned potentials"}, "values": {"magnetic_order": "ferromagnetic", "kind_of_order_is_decided_in_this_method": true, "net_moment_μB_per_formula_unit": 9.89, "magnetisation_T": 1.26, "site_moments_μB": {"Mn": 3.07, "Fe": 2.91, "Co1": 1.29, "Co2": 1.07, "Ga": -0.07}, "spin_polarisation_at_fermi_level_percent": -20, "list_of_orders": [{"order": "parallel spins", "energy_meV_per_magnetic_atom": 0}, {"order": "spins opposed in none of the Co2–Fe pairs at 2.43 Å, 1/3 of the Co1–Fe pairs at 2.45 Å and 1/3 of the Co2–Mn pairs at 2.47 Å", "energy_meV_per_magnetic_atom": 110}, {"order": "spins opposed in all of the Co2–Fe pairs at 2.43 Å, none of the Co1–Fe pairs at 2.45 Å and none of the Co2–Mn pairs at 2.47 Å", "energy_meV_per_magnetic_atom": 111}]}, "ground_state": {"method": "r²SCAN", "program": "dft", "energy_above_hull_meV_per_atom": 0}, "notes_on_the_results": {"notes": ["By their coarse meshes of k-points, the list's energies can be several meV off.", "The polarisation is averaged over about 0.1 eV, and is negative since it favours the minority spin.", "This is the lowest state found from 18 collinear starts. The list's distances and energies, per Mn or Fe or Co atom, are from rougher runs with fewer k-points, on the structure relaxed from parallel spins. With the two compared states relaxed and with the full k-points, the best other state lies 100 meV per Mn or Fe or Co atom higher. The list leaves out further states, from +173 up."]}}